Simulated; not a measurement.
{"material": "F-43m CdTe(100) on C2/m Al₂O₃(100)", "family": "junctions of semiconductors and insulators", "design": {"substrate": "Al2O3 C2/m", "film": "CdTe", "fit": 1}, "method": "One abrupt interface between two stoichiometric slabs in vacuum, at 0 K, with the film strained to the substrate. Indices are on the axes of each space group's standard setting. Each crystal was relaxed beforehand in r²SCAN+rVV10 in VASP. The learned potential PET-MAD ranked its faces and endings, and with D3 chose the arrangement, and but for magnetic metals and some other magnets set the film's thinning and inner displacements and each slab's far face, which DFT holds as they are. r²SCAN+rVV10 in our DFT code (PAW, 480 eV, dipole correction) relaxed up to 6 Å on each side of the interface, and the same atoms of each slab alone, for up to three pairs of endings. The values are those of the pair with the highest work of separation less the cost of its two cuts, which is the potential's less what the bare slabs gain in DFT. Band edges are those of the unstrained bulk crystals in HSE06, plus any spin–orbit shift from r²SCAN in VASP, lined up by the atoms' potentials in each slab's middle, and followed to the interface along any field there.", "check_against_measurements": {"summary": "The valence offsets were compared with published measurements on 103 pairs, whatever face was measured, and the conduction offsets on 40, many of them derived from measured gaps. They were 0.91 and 0.93 eV off (root mean square). Half of the valence offsets were within 0.38 eV, but 19 missed by over 1 eV, and the worst by 3.9 eV. Sorted afterwards, those with a face that is said to be made neutral by a partly filled plane, or with a warning of a field, did no better than predicting no change, and those with a gap of over 6 eV were about 1.2 eV off. The work and the dipole are unchecked. About a fifth of the library was added after this comparison: most of its magnets, ordered alloys and semimetals, every crystal of over 24 atoms, and those with Pr, Nd or a noble gas.", "properties": {"valence offset": {"bar": "missed, with a mean error in a change of 0.92 eV, against a bar of 0.35 and 1.76 for predicting no change", "least_change_taken_as_resolved": "0.95 eV"}, "conduction offset": {"bar": "missed, with a mean error in a change of 0.70 eV, against a bar of 0.35 and 1.42 for predicting no change", "least_change_taken_as_resolved": "0.95 eV"}}}, "known_limit": "Our DFT code often warns that a k-mesh, which is shifted off Γ, lacks the crystal's symmetry. For 107 bulk crystals with that warning, the HSE06 gaps were within 0.1 eV of VASP's. Its effect on the slabs is untested.", "warnings": ["Nothing tests how far the two crystals would react in time, or whether this interface could be grown. Other faces, endings or oxygen contents can give very different values."], "caution": "Some of these results are doubtful; see the notes after them.", "substrate": {"formula": "Al2O3", "space_group": "C2/m", "lattice_lengths_A": [11.754, 2.903, 5.61], "face": "(100)", "cells_in_the_ending": 1, "outer_planes_before_relaxing": "AlO₂, Al at 0.9 Å, O₂ at 2.0 Å", "on_the_relaxed_bare_face": "each element's outermost atom lies at a depth of 0.0 Å for O and 0.3 Å for Al", "hse06_gap_eV": 6.64, "r2scan_rvv10_gap_without_spin_orbit_coupling_eV": 5.57, "spin_orbit_coupling_included": false, "bare_ionisation_energy_eV": 7.93, "bare_electron_affinity_eV": 1.3}, "film": {"formula": "CdTe", "space_group": "F-43m", "lattice_lengths_A": [6.527, 6.527, 6.527], "face": "(100)", "cells_in_the_ending": 2, "outer_planes_before_relaxing": "Cd, Te₂ at 1.6 Å", "on_the_relaxed_bare_face": "each element's outermost atom lies at a depth of 0.0 Å for Cd and 0.1 Å for Te", "note": "The lattice lengths are the unstrained crystal's, and the bare levels the strained film's.", "hse06_gap_eV": 1.29, "r2scan_rvv10_gap_without_spin_orbit_coupling_eV": 1.17, "spin_orbit_coupling_included": true, "bare_ionisation_energy_eV": 5.22, "bare_electron_affinity_eV": 3.93}, "fit": "4 cells of CdTe(100) on 5 of Al₂O₃(100), with [010] along [011], in 81.4 Å² and 256 atoms; the film is strained by −0.5% and −3.9% in the plane and +3.2% along its normal", "values": {"valence_offset_eV": 3.37, "conduction_offset_eV": -1.98, "work_of_separation_J_per_m2": 0.3, "shortest_distance_across_A": 2.68, "interface_dipole_eV": 0.66, "alignment": "straddling (type I), with the lower conduction edge in CdTe and the higher valence edge in CdTe"}, "standard_errors": {}, "definitions": {"valence_offset_eV": "The film's valence edge less the substrate's.", "conduction_offset_eV": "The film's conduction edge less the substrate's.", "work_of_separation_J_per_m2": "The energy to part the interface into two relaxed slabs, with the film still strained.", "shortest_distance_across_A": "The shortest distance between an atom of the substrate and one of the film.", "interface_dipole_eV": "How far joining raises the film's levels against the substrate's, from where a common vacuum level puts them."}, "search": ["the learned potential PET-MAD, with D3's dispersion, relaxed 32 placings of 2 pairs of endings, and has a work of separation of 0.29 J/m² for this one", "Al₂O₃ ends, before relaxing and in one cell of its face, in AlO₂, Al at 0.9 Å, O₂ at 2.0 Å", "CdTe(100) is made neutral by a partly filled outer plane, and ends, before relaxing and in 2 cells of its face, in Cd, Te₂ at 1.6 Å"], "other_endings": ["in the same DFT with CdTe ending in Te, Cd₂ at 1.6 Å, which ranks 0.40 J/m² behind: valence offset +1.70 eV, conduction offset −3.65 eV, dipole +0.01 eV and work of separation 0.15 J/m², with a bare ionisation energy of 6.25 eV for CdTe and Te–Al nearest across (its joined cell's furthest atom, of Te, moved 0.61 Å)"], "bonding": "shortest distance across 2.68 Å (Cd–O, the film's atom first); contacts within 1.17 times their covalent radii and 0.7 Å of both atoms' shortest: none", "structure": {"cell_A": [[2.903, 5.61, 0.0], [-11.611, 5.61, 0.0], [0.0, 0.0, 57.6]], "symbols": "O O Al Al O O Al Al O O O O Al Al O O Al Al O O O O Al Al O O Al Al O O O O Al Al O O Al Al O O O O Al Al O O Al Al O O O O Al Al O O Al Al O O O O Al Al O O Al Al O O O O Al Al O O Al Al O O O O Al Al O O Al Al O O O O Al Al O O Al Al O O O O Al Al O O Al Al O O O O Al Al O O Al Al O O O O Al Al O O Al Al O O O O Al Al O O Al Al O O O O Al Al O O Al Al O O O O Al Al O O Al Al O O O O Al Al O O Al Al O O O O Al Al O O Al Al O O O O Al Al O O Al Al O O O O Al Al O O Al Al O O Cd Te Te Cd Cd Te Te Cd Cd Te Te Cd Cd Te Te Cd Cd Te Te Cd Cd Te Te Cd Cd Te Te Cd Cd Te Te Cd Cd Te Te Cd Cd Te Te Cd Cd Te Te Cd Cd Te Te Cd Cd Te Te Cd Cd Te Te Cd", "substrate_atoms": 200, "positions_from_the_learned_potential_A": [[-7.26, 6.75, 6.51], [-7.26, 9.92, 6.54], [-8.71, 11.14, 6.77], [-7.26, 8.33, 7.35], [-8.71, 8.31, 8.37], [-8.71, 11.17, 8.59], [-10.16, 5.52, 9.56], [-8.71, 8.41, 10.25], [-7.26, 9.57, 10.34], [-7.26, 7.06, 10.45], [-8.71, 8.25, 12.19], [-5.81, 5.72, 12.32], [-7.26, 6.89, 12.36], [-8.71, 9.77, 13.13], [-7.26, 9.72, 14.11], [-7.26, 7.02, 14.22], [-8.71, 6.97, 15.2], [-7.26, 9.84, 15.97], [-8.71, 11.02, 16.01], [-5.81, 8.49, 16.14], [-7.26, 9.67, 17.9], [-7.26, 7.14, 18.02], [-8.71, 8.32, 18.07], [-10.16, 5.59, 18.83], [-8.71, 11.15, 19.82], [-8.71, 8.44, 19.92], [-7.26, 8.39, 20.91], [-8.71, 5.66, 21.67], [-7.26, 6.84, 21.72], [-7.26, 9.92, 21.84], [-8.71, 11.1, 23.6], [-5.8, 8.59, 23.72], [-7.26, 9.75, 23.77], [-8.71, 7.02, 24.49], [-7.26, 6.99, 25.45], [-7.27, 9.86, 25.66], [-8.71, 4.22, 26.65], [-7.25, 7.01, 27.27], [-5.81, 8.24, 27.46], [-5.81, 5.79, 27.54], [-4.35, 6.75, 6.51], [-7.26, 4.31, 6.54], [-8.71, 5.53, 6.77], [-4.35, 8.33, 7.35], [-5.81, 8.31, 8.37], [-8.71, 5.56, 8.59], [-7.26, 5.52, 9.56], [-5.8, 8.41, 10.25], [-7.26, 3.97, 10.34], [-4.35, 7.06, 10.45], [-5.81, 8.25, 12.19], [-2.9, 5.72, 12.32], [-4.35, 6.89, 12.36], [-5.81, 9.77, 13.13], [-7.26, 4.11, 14.11], [-4.35, 7.02, 14.22], [-5.81, 6.97, 15.2], [-7.26, 4.23, 15.97], [-8.71, 5.41, 16.01], [-5.81, 2.88, 16.14], [-7.26, 4.06, 17.9], [-4.35, 7.14, 18.02], [-5.81, 8.32, 18.07], [-7.26, 5.59, 18.83], [-8.71, 5.54, 19.82], [-5.81, 8.44, 19.92], [-4.35, 8.39, 20.91], [-5.81, 5.66, 21.67], [-4.35, 6.84, 21.72], [-7.26, 4.31, 21.84], [-8.71, 5.48, 23.6], [-5.8, 2.98, 23.7], [-7.25, 4.14, 23.77], [-5.8, 7.03, 24.49], [-4.34, 6.99, 25.47], [-7.24, 4.23, 25.67], [-5.8, 4.23, 26.68], [-4.37, 7.01, 27.29], [-2.9, 8.27, 27.58], [-2.9, 5.82, 27.53], [-1.45, 6.75, 6.51], [-4.35, 4.31, 6.54], [-5.81, 5.53, 6.77], [-4.35, 2.72, 7.35], [-2.9, 8.31, 8.37], [-5.8, 5.56, 8.59], [-4.35, 5.52, 9.56], [-2.9, 8.41, 10.25], [-4.35, 3.97, 10.34], [-1.45, 7.06, 10.45], [-2.9, 8.25, 12.19], [-0.0, 5.72, 12.32], [-1.45, 6.89, 12.36], [-5.81, 4.16, 13.13], [-4.35, 4.11, 14.11], [-1.45, 7.02, 14.22], [-2.9, 6.97, 15.2], [-4.35, 4.23, 15.97], [-5.81, 5.41, 16.01], [-2.9, 2.88, 16.14], [-4.35, 4.06, 17.9], [-1.45, 7.14, 18.02], [-2.9, 8.32, 18.07], [-4.35, 5.59, 18.83], [-5.81, 5.54, 19.82], [-5.81, 2.83, 19.92], [-4.35, 2.78, 20.91], [-2.9, 5.66, 21.67], [-1.45, 6.84, 21.72], [-4.35, 4.31, 21.84], [-5.8, 5.49, 23.6], [-2.9, 2.98, 23.72], [-4.35, 4.14, 23.78], [-2.91, 7.03, 24.47], [-1.46, 7.0, 25.45], [-4.36, 4.24, 25.68], [-2.9, 4.23, 26.68], [-1.44, 7.01, 27.25], [-2.9, 2.63, 27.47], [0.0, 5.8, 27.5], [-10.16, 6.75, 6.51], [1.45, 4.31, 6.54], [0.0, 5.53, 6.77], [-10.16, 8.33, 7.35], [0.0, 2.7, 8.37], [0.0, 5.56, 8.59], [1.45, 5.52, 9.56], [0.0, 2.8, 10.25], [1.45, 3.97, 10.34], [-10.16, 7.06, 10.45], [0.0, 2.64, 12.19], [-8.71, 5.72, 12.32], [-10.16, 6.89, 12.36], [0.0, 4.16, 13.13], [1.45, 4.11, 14.11], [-10.16, 7.02, 14.22], [-0.0, 1.36, 15.2], [1.45, 4.23, 15.97], [-0.0, 5.41, 16.01], [-8.71, 8.49, 16.14], [1.45, 4.06, 17.9], [-10.16, 7.14, 18.02], [-0.0, 2.71, 18.07], [1.45, 5.59, 18.83], [-0.0, 5.54, 19.82], [-0.0, 2.83, 19.92], [-10.16, 8.39, 20.91], [0.0, 0.05, 21.67], [-10.16, 6.84, 21.72], [1.45, 4.31, 21.84], [-0.0, 5.49, 23.6], [-8.71, 8.58, 23.71], [1.45, 4.15, 23.78], [0.01, 1.42, 24.47], [-10.16, 6.99, 25.47], [1.45, 4.24, 25.68], [-8.71, 9.82, 26.68], [-10.13, 7.02, 27.29], [-8.7, 8.25, 27.52], [-8.7, 5.79, 27.48], [-1.45, 1.14, 6.51], [-1.45, 4.31, 6.54], [-2.9, 5.53, 6.77], [-1.45, 2.72, 7.35], [-2.9, 2.7, 8.37], [-2.9, 5.56, 8.59], [-1.45, 5.52, 9.56], [-2.9, 2.8, 10.25], [-1.45, 3.97, 10.34], [-1.45, 1.45, 10.45], [-2.9, 2.64, 12.19], [-0.0, 0.11, 12.32], [-1.45, 1.28, 12.36], [-2.9, 4.16, 13.13], [-1.45, 4.11, 14.11], [-1.45, 1.41, 14.22], [0.0, 6.97, 15.2], [-1.45, 4.23, 15.97], [-2.9, 5.41, 16.01], [-0.0, 2.88, 16.14], [-1.45, 4.06, 17.9], [-1.45, 1.53, 18.02], [-2.9, 2.71, 18.07], [-1.45, 5.59, 18.83], [-2.9, 5.54, 19.82], [-2.9, 2.83, 19.92], [-1.45, 2.78, 20.91], [-0.0, 5.66, 21.67], [-1.45, 1.23, 21.72], [-1.45, 4.31, 21.84], [-2.9, 5.48, 23.6], [0.0, 2.98, 23.71], [-1.45, 4.15, 23.78], [-2.9, 1.42, 24.48], [-1.44, 1.37, 25.45], [-1.45, 4.24, 25.68], [0.0, 4.21, 26.69], [-1.46, 1.41, 27.25], [-0.0, 2.61, 27.5], [-0.0, 0.16, 27.61], [-2.87, 1.43, 51.09], [0.87, 4.56, 51.02], [-9.52, 6.71, 51.01], [-7.22, 7.04, 49.31], [-11.58, 5.63, 49.33], [-0.71, 2.12, 47.59], [-7.95, 9.14, 47.59], [-8.69, 4.23, 45.95], [-10.14, 8.44, 45.95], [0.75, 4.93, 44.23], [-9.41, 6.34, 44.23], [-1.43, 4.23, 42.58], [-11.59, 5.64, 42.58], [-0.7, 2.13, 40.86], [-7.96, 9.14, 40.86], [-8.69, 4.23, 39.21], [-10.14, 8.44, 39.21], [0.75, 4.93, 37.49], [-9.41, 6.34, 37.49], [-1.43, 4.23, 35.84], [-11.59, 5.64, 35.84], [-0.74, 2.11, 34.15], [-7.95, 9.15, 34.14], [-2.88, 1.42, 32.42], [1.45, 2.84, 32.52], [0.43, 4.79, 30.75], [-9.14, 6.48, 30.77], [-8.69, 11.16, 30.27], [-8.67, 4.23, 51.09], [-4.94, 7.37, 51.02], [-3.71, 3.9, 51.01], [-1.41, 4.23, 49.31], [-5.78, 2.83, 49.33], [-6.52, 4.92, 47.59], [-2.14, 6.34, 47.59], [-2.88, 1.43, 45.95], [-4.33, 5.64, 45.95], [-5.06, 7.74, 44.23], [-3.61, 3.53, 44.23], [-7.23, 7.04, 42.58], [-5.78, 2.83, 42.58], [-6.51, 4.93, 40.86], [-2.15, 6.34, 40.86], [-2.88, 1.43, 39.21], [-4.33, 5.64, 39.21], [-5.06, 7.74, 37.49], [-3.61, 3.53, 37.49], [-7.23, 7.04, 35.84], [-5.78, 2.83, 35.84], [-6.53, 4.92, 34.14], [-2.13, 6.36, 34.15], [-8.69, 4.23, 32.44], [-4.31, 5.61, 32.52], [-5.34, 7.59, 30.77], [-3.29, 3.66, 30.75], [-5.79, 2.89, 30.3]], "relaxed_positions_A": [[-7.26, 6.75, 6.51], [-7.26, 9.92, 6.54], [-8.71, 11.14, 6.77], [-7.26, 8.33, 7.35], [-8.71, 8.31, 8.37], [-8.71, 11.17, 8.59], [-10.16, 5.52, 9.56], [-8.71, 8.41, 10.25], [-7.26, 9.57, 10.34], [-7.26, 7.06, 10.45], [-8.71, 8.25, 12.19], [-5.81, 5.72, 12.32], [-7.26, 6.89, 12.36], [-8.71, 9.77, 13.13], [-7.26, 9.72, 14.11], [-7.26, 7.02, 14.22], [-8.71, 6.97, 15.2], [-7.26, 9.84, 15.97], [-8.71, 11.02, 16.01], [-5.81, 8.49, 16.14], [-7.26, 9.67, 17.9], [-7.26, 7.14, 18.02], [-8.71, 8.32, 18.07], [-10.16, 5.59, 18.83], [-8.71, 11.15, 19.82], [-8.71, 8.44, 19.92], [-7.26, 8.39, 20.91], [-8.71, 5.66, 21.67], [-7.26, 6.84, 21.72], [-7.26, 9.92, 21.84], [-8.71, 11.09, 23.6], [-5.8, 8.58, 23.72], [-7.26, 9.75, 23.79], [-8.71, 7.02, 24.51], [-7.26, 6.99, 25.46], [-7.27, 9.86, 25.66], [-8.71, 4.22, 26.65], [-7.26, 7.01, 27.29], [-5.81, 8.24, 27.45], [-5.81, 5.79, 27.53], [-4.35, 6.75, 6.51], [-7.26, 4.31, 6.54], [-8.71, 5.53, 6.77], [-4.35, 8.33, 7.35], [-5.81, 8.31, 8.37], [-8.71, 5.56, 8.59], [-7.26, 5.52, 9.56], [-5.8, 8.41, 10.25], [-7.26, 3.97, 10.34], [-4.35, 7.06, 10.45], [-5.81, 8.25, 12.19], [-2.9, 5.72, 12.32], [-4.35, 6.89, 12.36], [-5.81, 9.77, 13.13], [-7.26, 4.11, 14.11], [-4.35, 7.02, 14.22], [-5.81, 6.97, 15.2], [-7.26, 4.23, 15.97], [-8.71, 5.41, 16.01], [-5.81, 2.88, 16.14], [-7.26, 4.06, 17.9], [-4.35, 7.14, 18.02], [-5.81, 8.32, 18.07], [-7.26, 5.59, 18.83], [-8.71, 5.54, 19.82], [-5.81, 8.44, 19.92], [-4.35, 8.39, 20.91], [-5.81, 5.66, 21.67], [-4.35, 6.84, 21.72], [-7.26, 4.31, 21.84], [-8.71, 5.48, 23.6], [-5.8, 2.97, 23.71], [-7.25, 4.14, 23.79], [-5.8, 7.03, 24.51], [-4.35, 6.99, 25.48], [-7.24, 4.23, 25.66], [-5.81, 4.23, 26.68], [-4.37, 7.01, 27.31], [-2.9, 8.27, 27.57], [-2.9, 5.82, 27.52], [-1.45, 6.75, 6.51], [-4.35, 4.31, 6.54], [-5.81, 5.53, 6.77], [-4.35, 2.72, 7.35], [-2.9, 8.31, 8.37], [-5.8, 5.56, 8.59], [-4.35, 5.52, 9.56], [-2.9, 8.41, 10.25], [-4.35, 3.97, 10.34], [-1.45, 7.06, 10.45], [-2.9, 8.25, 12.19], [0.0, 5.72, 12.32], [-1.45, 6.89, 12.36], [-5.81, 4.16, 13.13], [-4.35, 4.11, 14.11], [-1.45, 7.02, 14.22], [-2.9, 6.97, 15.2], [-4.35, 4.23, 15.97], [-5.81, 5.41, 16.01], [-2.9, 2.88, 16.14], [-4.35, 4.06, 17.9], [-1.45, 7.14, 18.02], [-2.9, 8.32, 18.07], [-4.35, 5.59, 18.83], [-5.81, 5.54, 19.82], [-5.81, 2.83, 19.92], [-4.35, 2.78, 20.91], [-2.9, 5.66, 21.67], [-1.45, 6.84, 21.72], [-4.35, 4.31, 21.84], [-5.8, 5.49, 23.6], [-2.9, 2.97, 23.72], [-4.35, 4.14, 23.79], [-2.91, 7.03, 24.49], [-1.46, 7.0, 25.46], [-4.36, 4.24, 25.68], [-2.9, 4.23, 26.69], [-1.44, 7.01, 27.27], [-2.9, 2.63, 27.46], [0.0, 5.8, 27.49], [-10.16, 6.75, 6.51], [1.45, 4.31, 6.54], [0.0, 5.53, 6.77], [-10.16, 8.33, 7.35], [0.0, 2.7, 8.37], [0.0, 5.56, 8.59], [1.45, 5.52, 9.56], [0.0, 2.8, 10.25], [1.45, 3.97, 10.34], [-10.16, 7.06, 10.45], [0.0, 2.64, 12.19], [-8.71, 5.72, 12.32], [-10.16, 6.89, 12.36], [0.0, 4.16, 13.13], [1.45, 4.11, 14.11], [-10.16, 7.02, 14.22], [0.0, 1.36, 15.2], [1.45, 4.23, 15.97], [0.0, 5.41, 16.01], [-8.71, 8.49, 16.14], [1.45, 4.06, 17.9], [-10.16, 7.14, 18.02], [0.0, 2.71, 18.07], [1.45, 5.59, 18.83], [0.0, 5.54, 19.82], [0.0, 2.83, 19.92], [-10.16, 8.39, 20.91], [0.0, 0.05, 21.67], [-10.16, 6.84, 21.72], [1.45, 4.31, 21.84], [-0.0, 5.49, 23.6], [-8.71, 8.58, 23.72], [1.45, 4.14, 23.79], [0.01, 1.42, 24.49], [-10.17, 6.99, 25.48], [1.45, 4.24, 25.68], [-8.71, 9.82, 26.68], [-10.14, 7.02, 27.31], [-8.7, 8.25, 27.51], [-8.7, 5.79, 27.47], [-1.45, 1.14, 6.51], [-1.45, 4.31, 6.54], [-2.9, 5.53, 6.77], [-1.45, 2.72, 7.35], [-2.9, 2.7, 8.37], [-2.9, 5.56, 8.59], [-1.45, 5.52, 9.56], [-2.9, 2.8, 10.25], [-1.45, 3.97, 10.34], [-1.45, 1.45, 10.45], [-2.9, 2.64, 12.19], [0.0, 0.11, 12.32], [-1.45, 1.28, 12.36], [-2.9, 4.16, 13.13], [-1.45, 4.11, 14.11], [-1.45, 1.41, 14.22], [0.0, 6.97, 15.2], [-1.45, 4.23, 15.97], [-2.9, 5.41, 16.01], [0.0, 2.88, 16.14], [-1.45, 4.06, 17.9], [-1.45, 1.53, 18.02], [-2.9, 2.71, 18.07], [-1.45, 5.59, 18.83], [-2.9, 5.54, 19.82], [-2.9, 2.83, 19.92], [-1.45, 2.78, 20.91], [0.0, 5.66, 21.67], [-1.45, 1.23, 21.72], [-1.45, 4.31, 21.84], [-2.9, 5.48, 23.6], [0.0, 2.98, 23.72], [-1.45, 4.14, 23.79], [-2.9, 1.42, 24.5], [-1.44, 1.37, 25.46], [-1.45, 4.24, 25.68], [-0.0, 4.21, 26.69], [-1.47, 1.41, 27.27], [-0.0, 2.61, 27.5], [-0.0, 0.16, 27.59], [-2.87, 1.42, 51.1], [0.86, 4.56, 51.03], [-9.53, 6.7, 51.02], [-7.23, 7.03, 49.33], [-11.59, 5.62, 49.34], [-0.72, 2.11, 47.6], [-7.95, 9.14, 47.6], [-8.69, 4.23, 45.96], [-10.14, 8.43, 45.96], [0.74, 4.93, 44.24], [-9.42, 6.33, 44.24], [-1.44, 4.23, 42.59], [-11.6, 5.63, 42.59], [-0.71, 2.12, 40.87], [-7.97, 9.13, 40.87], [-8.69, 4.23, 39.22], [-10.14, 8.43, 39.22], [0.74, 4.93, 37.5], [-9.42, 6.33, 37.5], [-1.44, 4.23, 35.85], [-11.6, 5.63, 35.85], [-0.73, 2.1, 34.15], [-7.96, 9.15, 34.14], [-2.89, 1.42, 32.45], [1.44, 2.84, 32.54], [0.42, 4.79, 30.75], [-9.14, 6.47, 30.76], [-8.69, 11.15, 30.26], [-8.68, 4.23, 51.1], [-4.94, 7.36, 51.03], [-3.72, 3.89, 51.02], [-1.42, 4.22, 49.33], [-5.78, 2.82, 49.34], [-6.53, 4.91, 47.6], [-2.15, 6.33, 47.6], [-2.89, 1.42, 45.96], [-4.34, 5.63, 45.96], [-5.06, 7.73, 44.24], [-3.61, 3.52, 44.24], [-7.24, 7.03, 42.59], [-5.79, 2.82, 42.59], [-6.52, 4.93, 40.87], [-2.16, 6.33, 40.87], [-2.89, 1.42, 39.22], [-4.34, 5.63, 39.22], [-5.06, 7.73, 37.5], [-3.61, 3.52, 37.5], [-7.24, 7.03, 35.85], [-5.79, 2.82, 35.85], [-6.52, 4.91, 34.14], [-2.14, 6.35, 34.15], [-8.69, 4.23, 32.46], [-4.31, 5.61, 32.53], [-5.35, 7.59, 30.75], [-3.29, 3.66, 30.74], [-5.8, 2.91, 30.27]], "largest_force_eV_per_A": 0.037}, "notes_on_the_results": {"warnings": ["CdTe's bare levels, and so the dipole, are those of its partly filled plane, and may be far from a real surface's. So may the line-up, where the crystals hardly bond.", "Alone, the slab of CdTe has rearranged, moving an atom of Cd by 1.6 Å, much as in the joined cell. Its bare levels are that slab's, and the work is measured against it."]}, "run_times": ["structure search with the learned potential PET-MAD and D3 (256 atoms): 1,052 s on 16 vCPUs (AMD EPYC).", "r²SCAN+rVV10 potentials and edges of a bulk crystal in our DFT code, 2 runs (2 to 10 atoms): 4 to 5 s each on 16 vCPUs (AMD EPYC, Intel Xeon).", "HSE06 band edges of a bulk crystal in our DFT code, 2 runs (2 to 10 atoms): 9 to 27 s each on 16 vCPUs (AMD EPYC, Intel Xeon).", "r²SCAN+rVV10 relaxation of a slab in our DFT code, 5 runs (56 to 256 atoms): 53 to 1,581 s each on 16 vCPUs (AMD EPYC).", "r²SCAN+rVV10 single point of a slab in our DFT code, 5 runs (56 to 256 atoms): 39 to 443 s each on 16 vCPUs (AMD EPYC, Intel Xeon)."]}